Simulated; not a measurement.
{"reaction": "MoF6 + SiH2Cl2 → MoClF5 + SiH2ClF", "what": "Exchange of ligands in the gas: F on Mo changes places with Cl on the Si of SiH2Cl2.", "about": "One reaction of two uncharged molecules in the gas. The first is a precursor for atomic layer or chemical vapour deposition, a fragment of one or the product of its earlier exchanges, and the other a co-reactant, etchant, by-product or radical that it may meet. Such reactions run where doses overlap, and are only analogues of those on a surface. The reaction was listed by rule, so the same pair may react faster in another way, and its molecules may never have been made. Each is taken as a monomer, though some, such as BH3 and many of Al's, dimerise. Formulas show which atoms are joined, and no multiple bonds.", "method": {"program": "PySCF 2.15.1, in Gaussian basis sets with density fitting. Elements beyond Kr have scalar-relativistic core potentials, and lighter ones no relativity.", "search": "The learned potential OrbMol-v2 searched each molecule's shapes, conformers and spins. It sought the path from random guesses with the bonds half made, and by drawing the free molecules together, and followed each saddle down on both sides. Isomers of one complex are taken to interconvert freely.", "structures": "The lowest few forms of each molecule and the lowest path's saddles were relaxed in ωB97X-D3(BJ), in def2-TZVP with def2-SVP on C and H. So were that path's intermediates, and the reactants' complex and the deepest one where the potential binds them by over 34 kJ/mol, in one whole spin. That functional also gave the harmonic vibrations (by finite differences), the dipoles, the Mayer bond orders and the Hirshfeld charges, whose free atoms are spherical, spin-restricted Hartree–Fock ones.", "energies": "Single points on those structures in def2-TZVPD, with no counterpoise correction. ωB97M-V is the main method, and each molecule has the spin that is lowest in it. Open shells are unrestricted, and so is a singlet saddle, pair's complex or molecule with a partly filled d shell, where ωB97X-D3(BJ) finds that lower. Those states were tested for stability only in that functional, from which the others start. The d⁰ molecules of Cr, Ru and Os were tested too, unless a doubt says otherwise, but are taken as open shells only where all four functionals prefer that by 8 kJ/mol or more, since exact exchange favours it. Other singlet molecules are restricted and untested. r²SCAN has no exact exchange, and usually puts barriers too low. Spin–orbit coupling is left out, but for the levels of free O, OH and halogen atoms, which are from separate first-order PBE0 runs in our DFT code.", "CCSD(T)": "On restricted Hartree–Fock orbitals with a frozen core, in def2-TZVPP, plus MP2's change on going to def2-QZVPP. It isn't extrapolated to a complete basis. Transition metals' outer s and p shells, and the d shells of Ga to Br and In to I, are correlated in these valence bases with no counterpoise correction, which overbinds their saddles and complexes (by up to 26 kJ/mol, or 39%, in a few tests in MP2).", "thermal_terms": "Ideal gases at 1 bar, of rigid rotors with unscaled harmonic vibrations, each in one conformer. The entropy of modes under about 100 cm⁻¹ is damped by Grimme's formula. All the methods share these terms.", "rates": "Transition-state theory from the free reactants over each saddle, with Eckart's tunnelling. That is in series with their meeting, as hard spheres 5 Å across, and with the products' parting, by detailed balance with such a meeting (or for a single product, with its falling apart at kT/h). They're forward rates, in the limit of high pressure, with any complex in a steady state. An error of 10 kJ/mol changes one eightfold at 300 °C. The shared entropies' error can be tenfold too, and isn't in the spread."}, "known_errors": ["Against measurements on small molecules, ωB97M-V missed three of our five marks. Its reaction enthalpies are off by 7 kJ/mol on average (8%) in 27 cases with no transition metal, which passed, and by 20 (24%) in 14 with one, which missed. Its 16 rates of abstraction are off threefold on average, which passed. Its 12 other rates are off twentyfold, and their changes between like cases by 106%, which missed. The worst are its only two of transition metals: Ti(NMe2)4 with NH3 is ten million times too slow, for no known reason, and Fe(CO)4 with H2, which changes spin, 20,000 times too fast. Its 20 activation energies are off by 7 kJ/mol (42%), which missed. In that order CCSD(T), which lacks that Ti case, is off by 6%, 16%, elevenfold, eightfold and 21%. Four more cases have no calculated rate. Nearly all the rates are of silanes and germanes, and none is of Mo, W, Ru, Rh or Ir, nor of an exchange between centres, a silylation, an addition to an oxo or a transfer of O.", "In 47 random cases with a rate, most of them small, a separate search from other random starts gave one over ten times higher in 1 (2%), by 300,000 times, and over ten times lower in 2.", "DFT refines only the potential's lowest saddle for a stage, unless that fails. "], "molecules": {"MoF6": {"spin": "singlet", "reacting_bonds": ["Mo–F 1.82 Å, order 0.97"], "charges_e": ["Mo +1.15"], "dipole_D": 0.0, "symmetry_number": 24}, "SiH2Cl2": {"spin": "singlet", "reacting_bonds": ["Si–Cl 2.04 Å, order 1.18"], "charges_e": ["Si +0.35"], "dipole_D": 1.23, "symmetry_number": 2}, "MoClF5": {"spin": "singlet", "reacting_bonds": ["Mo–Cl 2.24 Å, order 1.19"], "charges_e": ["Mo +1.06"], "dipole_D": 0.99, "symmetry_number": 4}, "SiH2ClF": {"spin": "singlet", "reacting_bonds": ["Si–F 1.59 Å, order 1.11"], "charges_e": ["Si +0.44"], "dipole_D": 1.38, "symmetry_number": 1}}, "reaction_enthalpy_at_298_K_kJ_mol": {"ωB97M-V": -10.0, "PW6B95-D3(BJ)": -20.4, "PBE0-D3(BJ)": -14.4, "r²SCAN-D4": -16.4, "CCSD(T)": -22.1, "range": "12.1 kJ/mol, 73% of their mean size", "signs": "agree"}, "of_which_zero_point_kJ_mol": 0.2, "reaction_entropy_at_298_K_J_mol_K": 19.0, "ωB97M-V_reaction_free_energy_at_1_bar_kJ_mol": {"100 °C": -17.0, "200 °C": -18.8, "300 °C": -20.6, "400 °C": -22.3}, "paths": [{"whole_spin": "singlet", "tries": 192, "path": "The lowest found. A lower one may exist.", "stages": [{"saddle_between": "the reactants' complex and the products' complex, by descents in DFT", "imaginary_mode_cm-1": "161i", "enthalpy_over_the_free_reactants_at_298_K_kJ_mol": {"ωB97M-V": 101.2, "PW6B95-D3(BJ)": 92.8, "PBE0-D3(BJ)": 104.2, "r²SCAN-D4": 97.7, "CCSD(T)": 104.4, "range": "11.6 kJ/mol, 12% of their mean size", "signs": "agree"}, "of_which_zero_point_kJ_mol": 6.4, "entropy_at_298_K_J_mol_K": -172.2, "parting": ["Mo–F 2.16 Å, order 0.36", "Si–Cl 2.36 Å, order 0.57"], "forming": ["Mo–Cl 2.48 Å, order 0.79", "Si–F 1.79 Å, order 0.60"], "charge_on_the_first_reactants_atoms_e": 0.0, "structure_Å": "Mo 0.00 0.00 0.00; F -1.79 0.08 -0.32; F 0.87 -1.59 -0.10; F -0.10 -0.17 -1.82; F -0.14 1.76 0.43; F -0.67 -0.70 1.54; F 1.50 0.25 1.53; Cl 2.16 0.87 -0.85; Si 2.99 1.23 1.33; H 3.47 0.55 2.54; H 2.40 2.56 1.51; Cl 4.84 1.49 0.43"}]}], "rates": {"°C": [100, 200, 300, 400], "log10_rate_constant_cm3_per_molecule_and_s": {"ωB97M-V": [-29.6, -26.5, -24.4, -22.9], "PW6B95-D3(BJ)": [-28.4, -25.5, -23.6, -22.3], "PBE0-D3(BJ)": [-30.0, -26.8, -24.7, -23.1], "r²SCAN-D4": [-29.1, -26.1, -24.1, -22.6], "CCSD(T)": [-30.1, -26.8, -24.7, -23.2], "range": [1.7, 1.3, 1.1, 0.9]}, "ωB97M-V_log10_chance_per_collision": [-20.0, -17.0, -14.9, -13.5], "ωB97M-V_limited_at_300_°C_by": "a saddle", "ωB97M-V_tunnelling_factor_at_the_highest_saddle": [1.0, 1.0, 1.0, 1.0]}, "run_times": ["search over shapes, conformers and spins, with the learned potential OrbMol-v2, 4 runs (5 to 7 atoms): 13 to 26 s each on 4 vCPUs (AMD EPYC, Intel Xeon).", "ωB97X-D3(BJ) relaxations and vibrations, and single points in four functionals, in PySCF, 2 runs (7 atoms): 222 to 398 s each on 8 vCPUs (AMD EPYC, Intel Xeon).", "ωB97X-D3(BJ) relaxations and vibrations, and single points in four functionals, in PySCF, 2 runs (5 atoms): 51 to 66 s each on 4 vCPUs (AMD EPYC).", "search for a reaction's path, with the learned potential OrbMol-v2, 2 runs (12 atoms): 244 to 507 s each on 16 vCPUs (AMD EPYC).", "ωB97X-D3(BJ) saddle search and vibrations, and single points in four functionals, in PySCF (12 atoms): 3,840 s on 16 vCPUs (AMD EPYC).", "CCSD(T) in a triple-zeta basis, and MP2 in that and a quadruple-zeta one, in PySCF (12 atoms): 4,365 s on 32 vCPUs (AMD EPYC).", "CCSD(T) in a triple-zeta basis, and MP2 in that and a quadruple-zeta one, in PySCF, 2 runs (7 atoms): 585 to 685 s each on 16 vCPUs (AMD EPYC).", "CCSD(T) in a triple-zeta basis, and MP2 in that and a quadruple-zeta one, in PySCF, 2 runs (5 atoms): 50 to 63 s each on 4 vCPUs (AMD EPYC)."]}